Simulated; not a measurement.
{"formula": "EuRuB", "space_group": "P4/nmm", "property": "plasma frequency and Fermi velocity", "method": {"name": "r²SCAN+rVV10", "program": "The DFT code and BoltzTraP2 26.3.1", "known_error": "In our tests on 28 metals, its plasma frequencies missed the measured ones by 13% in the median and were mostly too high, most of all in the magnets Fe and FeSn, at 1.7 and 2.6 times the measured."}, "notes": ["BoltzTraP2 interpolated the bands from 1014 irreducible k-points. The sums over the Fermi surface are at 300 K, without spin–orbit coupling. The plasma frequency is Drude's, unscreened. All electrons are taken to have one mean free path λ, which isn't calculated. Correlations that make electrons heavier are left out.", "These are the figures of the magnetic order that is given, and can change much with that order.", "The remaining notes are on the crystal's structure and ground state.", "r²SCAN puts Eu's filled 4f levels too high, which narrows the gap of a compound of divalent Eu or closes it, and its volume can be 5% too small."], "caution": "The crystal's structure or ground state is in some doubt; see the notes after the results.", "values": {"plasma_frequency_eV": 2.78, "rms_fermi_velocity_1e5_m_per_s": 3.13, "resistivity_times_mean_free_path_1e-16_ohm_m2": 21.5, "lowest_plasma_frequency_eV": 1.03, "highest_plasma_frequency_eV": 3.32, "resistivity_times_mean_free_path_along_best_axis_1e-16_ohm_m2": 15.3, "resistivity_times_mean_free_path_along_worst_axis_1e-16_ohm_m2": 112, "spin_polarisation_of_current_percent": -13}, "structure": {"origin_choice": 2, "cell": {"a": 3.975, "c": 7.724}, "sites": [["Eu", "2c", 0.25, 0.25, 0.3066], ["Ru", "2a", 0.75, 0.25, 0], ["B", "2c", 0.25, 0.25, 0.9106]], "relaxed_in": "r²SCAN+rVV10", "starting_structure": "a guess, made by putting other elements into another crystal's structure, and relaxing or resizing it with learned potentials"}, "ground_state": {"method": "r²SCAN+rVV10", "program": "dft", "energy_above_hull_meV_per_atom": 18, "magnetic_order": "ferromagnetic"}, "notes_on_the_results": {"notes": ["The plasma frequency is 3.32 eV in the ab plane and 1.03 along c, with a root mean square of 2.78.", "The resistivity times λ is 15.3 × 10⁻¹⁶ Ω m² in the ab plane and 112 along c, with a harmonic mean of 21.5.", "The mean plasma frequency is 1.83 eV for the majority spin and 2.08 eV for the minority spin, which add in squares. In these sums the two spins have 0.40 and 0.21 states per eV and atom, with root-mean-square velocities of 2.55 and 4.00 × 10⁵ m/s. With one relaxation time, the current's spin polarisation is 13%, in favour of the minority spin.", "The remaining notes are on the crystal's structure and ground state.", "r²SCAN+rVV10 can choose the wrong magnetic order in a metal."]}, "run_times": {"this_property": ["r²SCAN+rVV10 single point with band energies, 8 runs (6 atoms, 784 k-points, spin-polarised): from 8 s (bands at 72 k-points) to 15 s (bands at 320 k-points) on 16 vCPUs (AMD EPYC), summing to 84 s.", "BoltzTraP2, band interpolation and Boltzmann transport, 4 runs (6 atoms, 20 bands): from 9 s (72 irreducible k-points) to 16 s (1,014 irreducible k-points) on 4 vCPUs (AMD EPYC), summing to 49 s.", "Together these used 26 vCPU-minutes."]}}